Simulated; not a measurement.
{"material": "amorphous Si₆₇Ta₁₇Y₁₀Al₆ oxide", "family": "silicate, aluminate and oxynitride glasses", "design": {"Al": 6, "Mg": 0, "Sr": 0, "La": 0, "Y": 10, "Sc": 0, "Ta": 17, "Ti": 0, "nitrogen": 0}, "nominal_atomic_percent": {"Si": 22.3, "Ta": 5.66, "Y": 3.33, "Al": 2.0, "O": 66.72}, "method": "One small cell of this glass, which a learned potential quenched from the melt. r²SCAN in the DFT code relaxed the atoms without spin, in a cell whose volume the potential had set, and HSE06 was run on the result. A gap lies between a cell's highest filled and lowest empty levels at Γ, so tail and defect states count. The formation energy is from the elements' crystals and O₂ and N₂ molecules, with no correction. The quench is many orders of magnitude faster than any real melt's, and the glass has no hydrogen or pores, so a deposited film may be denser or lighter. This composition may crystallise or unmix when it is really melted.", "check_against_measurements": "None of these values has been checked against measurements.", "atoms_in_the_cell": {"Al": 1, "O": 53, "Si": 18, "Ta": 5, "Y": 2}, "shows_crystalline_order": false, "formation_energy_ev_per_atom": -2.984, "r2scan_gap_ev": 4.513, "hse06_gap_ev": 5.647, "relaxation": {"converged": true, "steps": 12, "energy_change_ev": -0.195, "largest_force_left_ev_per_angstrom": 0.014}, "structure_from_the_learned_potential": {"cubic_cell_side_angstrom": 10.589, "positions_angstrom": {"Al": [[1.855, 3.624, 2.605]], "O": [[5.309, 4.919, 1.785], [2.384, 1.969, 3.096], [1.379, 7.29, 1.995], [2.305, 0.254, 4.983], [4.869, 4.081, 8.043], [8.005, 3.797, 2.902], [8.829, 10.222, 5.557], [8.649, 2.476, 0.68], [9.559, 9.683, 8.101], [3.668, 7.624, 6.243], [0.362, 0.616, 6.497], [2.471, 4.895, 1.628], [10.315, 7.264, 9.016], [9.695, 2.386, 4.63], [1.101, 4.204, 4.072], [7.115, 8.256, 6.135], [2.795, 0.037, 7.617], [4.65, 1.482, 8.515], [6.385, 4.552, 10.096], [1.31, 8.811, 6.507], [6.55, 9.829, 1.251], [10.462, 3.272, 7.459], [5.072, 0.481, 3.104], [10.318, 0.697, 1.527], [1.426, 6.929, 4.873], [5.179, 9.432, 7.699], [6.149, 2.602, 1.331], [8.562, 1.493, 7.393], [7.155, 3.144, 5.56], [8.115, 8.541, 9.923], [0.648, 4.806, 9.369], [5.878, 6.573, 8.518], [7.036, 9.432, 3.828], [0.354, 9.393, 2.927], [4.464, 3.135, 4.332], [9.864, 5.9, 2.924], [5.667, 6.666, 3.532], [7.599, 4.466, 7.9], [2.133, 6.715, 10.173], [0.257, 3.101, 1.936], [5.749, 5.889, 6.09], [1.707, 6.416, 7.537], [4.673, 0.815, 5.948], [3.962, 7.098, 1.393], [2.408, 3.022, 8.408], [0.378, 2.269, 9.94], [7.658, 1.121, 2.771], [0.02, 9.308, 10.539], [8.835, 8.787, 1.746], [4.12, 3.267, 10.425], [6.631, 7.213, 1.108], [9.23, 4.878, 5.543], [9.234, 7.961, 4.49]], "Si": [[9.639, 8.684, 9.357], [1.056, 6.32, 9.028], [7.633, 2.531, 1.958], [3.982, 2.943, 8.817], [4.427, 0.244, 7.463], [2.486, 6.435, 1.161], [1.745, 10.349, 6.456], [5.388, 6.571, 1.977], [6.179, 4.959, 8.531], [10.198, 9.643, 1.473], [7.472, 8.547, 0.826], [2.08, 7.389, 6.307], [6.558, 10.501, 2.739], [0.827, 3.324, 8.738], [9.409, 0.216, 6.954], [5.442, 3.844, 0.585], [8.021, 8.919, 4.988], [10.222, 2.174, 0.759]], "Ta": [[9.813, 4.183, 3.926], [5.514, 7.537, 6.895], [3.928, 1.405, 4.266], [0.213, 7.404, 3.523], [8.574, 3.362, 6.701]], "Y": [[6.052, 4.641, 4.37], [0.452, 0.956, 3.86]]}}, "structure_relaxed_by_dft": {"cubic_cell_side_angstrom": 10.589, "positions_angstrom": {"Al": [[1.862, 3.641, 2.591]], "O": [[5.313, 4.915, 1.794], [2.397, 1.978, 3.053], [1.472, 7.306, 2.119], [2.29, 0.283, 4.95], [4.877, 4.064, 8.063], [8.026, 3.77, 2.903], [8.728, 10.203, 5.644], [8.65, 2.477, 0.659], [9.592, 9.711, 8.147], [3.651, 7.595, 6.26], [0.332, 0.599, 6.454], [2.471, 4.912, 1.614], [10.294, 7.26, 9.035], [9.674, 2.393, 4.683], [1.096, 4.145, 4.082], [7.122, 8.151, 6.133], [2.78, 0.056, 7.571], [4.647, 1.471, 8.514], [6.403, 4.546, 10.105], [1.308, 8.816, 6.443], [6.512, 9.797, 1.262], [10.459, 3.333, 7.47], [5.082, 0.457, 3.106], [10.317, 0.715, 1.52], [1.392, 6.839, 4.937], [5.167, 9.447, 7.572], [6.151, 2.597, 1.339], [8.568, 1.514, 7.404], [7.115, 3.116, 5.571], [8.106, 8.565, 9.917], [0.693, 4.815, 9.423], [5.885, 6.544, 8.493], [7.024, 9.421, 3.847], [0.343, 9.409, 2.926], [4.479, 3.14, 4.223], [9.919, 5.913, 2.966], [5.778, 6.679, 3.491], [7.596, 4.443, 7.882], [2.101, 6.782, 10.232], [0.236, 3.104, 1.965], [5.68, 5.872, 6.022], [1.713, 6.45, 7.601], [4.625, 0.911, 5.933], [4.003, 7.102, 1.4], [2.414, 3.022, 8.42], [0.392, 2.29, 9.943], [7.665, 1.104, 2.736], [0.019, 9.294, 10.572], [8.811, 8.826, 1.749], [4.131, 3.257, 10.433], [6.652, 7.191, 1.05], [9.159, 4.863, 5.484], [9.246, 7.99, 4.509]], "Si": [[9.643, 8.688, 9.384], [1.053, 6.342, 9.081], [7.642, 2.522, 1.934], [3.983, 2.928, 8.827], [4.411, 0.262, 7.435], [2.513, 6.471, 1.194], [1.735, 10.362, 6.414], [5.432, 6.572, 1.961], [6.188, 4.923, 8.541], [10.185, 9.664, 1.49], [7.466, 8.549, 0.818], [2.068, 7.379, 6.335], [6.57, 10.486, 2.739], [0.833, 3.351, 8.731], [9.396, 0.219, 6.981], [5.446, 3.84, 0.59], [8.005, 8.895, 5.018], [10.227, 2.196, 0.755]], "Ta": [[9.817, 4.151, 3.92], [5.501, 7.477, 6.874], [3.939, 1.423, 4.235], [0.229, 7.396, 3.574], [8.541, 3.331, 6.667]], "Y": [[6.089, 4.644, 4.308], [0.477, 1.012, 3.837]]}}, "run_times": ["a learned potential's quench at 7 K/ps in LAMMPS, 4 melts to a run, 4 runs (399 to 400 atoms): 3,633 to 3,840 s each on 4 vCPUs (AMD EPYC).", "a learned potential's quench of 6 small cells in LAMMPS (78 atoms): 225 s on 4 vCPUs (AMD EPYC).", "r²SCAN relaxation, 6 runs (78 to 81 atoms): 35 to 123 s each on 16 vCPUs (Intel Xeon).", "r²SCAN single point, 6 runs (78 to 81 atoms): 11 to 20 s each on 16 vCPUs (AMD EPYC, Intel Xeon).", "HSE06 single point, 6 runs (78 to 81 atoms): 27 to 43 s each on 16 vCPUs (Intel Xeon)."]}